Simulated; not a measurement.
{"material": "I-42d MgGeAs₂(001) on Pnma LaYO₃(100)", "family": "junctions of semiconductors and insulators", "design": {"substrate": "LaYO3", "film": "MgGeAs2", "fit": 1}, "method": "One abrupt interface between two stoichiometric slabs in vacuum, at 0 K, with the film strained to the substrate. Indices are on the axes of each space group's standard setting. Each crystal was relaxed beforehand in r²SCAN+rVV10 in VASP. The learned potential PET-MAD ranked its faces and endings, and with D3 chose the arrangement, and but for magnetic metals and some other magnets set the film's thinning and inner displacements and each slab's far face, which DFT holds as they are. r²SCAN+rVV10 in our DFT code (PAW, 480 eV, dipole correction) relaxed up to 6 Å on each side of the interface, and the same atoms of each slab alone, for up to three pairs of endings. The values are those of the pair with the highest work of separation less the cost of its two cuts, which is the potential's less what the bare slabs gain in DFT. Band edges are those of the unstrained bulk crystals in HSE06, plus any spin–orbit shift from r²SCAN in VASP, lined up by the atoms' potentials in each slab's middle, and followed to the interface along any field there.", "check_against_measurements": {"summary": "The valence offsets were compared with published measurements on 103 pairs, whatever face was measured, and the conduction offsets on 40, many of them derived from measured gaps. They were 0.91 and 0.93 eV off (root mean square). Half of the valence offsets were within 0.38 eV, but 19 missed by over 1 eV, and the worst by 3.9 eV. Sorted afterwards, those with a face that is said to be made neutral by a partly filled plane, or with a warning of a field, did no better than predicting no change, and those with a gap of over 6 eV were about 1.2 eV off. The work and the dipole are unchecked. About a fifth of the library was added after this comparison: most of its magnets, ordered alloys and semimetals, every crystal of over 24 atoms, and those with Pr, Nd or a noble gas.", "properties": {"valence offset": {"bar": "missed, with a mean error in a change of 0.92 eV, against a bar of 0.35 and 1.76 for predicting no change", "least_change_taken_as_resolved": "0.95 eV"}, "conduction offset": {"bar": "missed, with a mean error in a change of 0.70 eV, against a bar of 0.35 and 1.42 for predicting no change", "least_change_taken_as_resolved": "0.95 eV"}}}, "known_limit": "Our DFT code often warns that a k-mesh, which is shifted off Γ, lacks the crystal's symmetry. For 107 bulk crystals with that warning, the HSE06 gaps were within 0.1 eV of VASP's. Its effect on the slabs is untested.", "warnings": ["Nothing tests how far the two crystals would react in time, or whether this interface could be grown. Other faces, endings or oxygen contents can give very different values."], "caution": "Some of these results are doubtful; see the notes after them.", "substrate": {"formula": "LaYO3", "space_group": "Pnma", "lattice_lengths_A": [6.075, 8.487, 5.868], "face": "(100)", "cells_in_the_ending": 1, "outer_planes_before_relaxing": "O₂, LaO at 0.8 Å, Y₂ at 1.2 Å, LaO at 1.5 Å", "on_the_relaxed_bare_face": "each element's outermost atom lies at a depth of 0.0 Å for O, 0.6 Å for La and 0.8 Å for Y", "hse06_gap_eV": 6.36, "r2scan_rvv10_gap_without_spin_orbit_coupling_eV": 4.99, "spin_orbit_coupling_included": true, "bare_ionisation_energy_eV": 6.52, "bare_electron_affinity_eV": 0.17}, "film": {"formula": "MgGeAs2", "space_group": "I-42d", "lattice_lengths_A": [5.944, 5.944, 11.071], "face": "(001)", "cells_in_the_ending": 1, "outer_planes_before_relaxing": "As, MgGe at 1.4 Å, As₂ at 2.8 Å (the cut goes through a plane of As₂, and leaves it partly filled, with As)", "on_the_relaxed_bare_face": "each element's outermost atom lies at a depth of 0.0 Å for As, 1.1 Å for Mg and 1.6 Å for Ge", "note": "The lattice lengths are the unstrained crystal's, and the bare levels the strained film's.", "hse06_gap_eV": 1.51, "r2scan_rvv10_gap_without_spin_orbit_coupling_eV": 1.25, "spin_orbit_coupling_included": true, "bare_ionisation_energy_eV": 5.26, "bare_electron_affinity_eV": 3.75}, "fit": "3 cells of MgGeAs₂(001) on 2 of LaYO₃(100), with [010] along [001], in 99.6 Å² and 216 atoms; the film is strained by −1.3% and −4.8% in the plane and +4.1% along its normal", "values": {"valence_offset_eV": 2.97, "conduction_offset_eV": -1.88, "work_of_separation_J_per_m2": 1.34, "shortest_distance_across_A": 1.95, "interface_dipole_eV": 1.71, "alignment": "straddling (type I), with the lower conduction edge in MgGeAs₂ and the higher valence edge in MgGeAs₂"}, "standard_errors": {}, "definitions": {"valence_offset_eV": "The film's valence edge less the substrate's.", "conduction_offset_eV": "The film's conduction edge less the substrate's.", "work_of_separation_J_per_m2": "The energy to part the interface into two relaxed slabs, with the film still strained.", "shortest_distance_across_A": "The shortest distance between an atom of the substrate and one of the film.", "interface_dipole_eV": "How far joining raises the film's levels against the substrate's, from where a common vacuum level puts them."}, "search": ["the learned potential PET-MAD, with D3's dispersion, relaxed 32 placings, and has a work of separation of 1.43 J/m² for this one", "LaYO₃ ends, before relaxing and in one cell of its face, in O₂, LaO at 0.8 Å, Y₂ at 1.2 Å, LaO at 1.5 Å", "MgGeAs₂ ends, before relaxing and in one cell of its face, in As, MgGe at 1.4 Å, As₂ at 2.8 Å (the cut goes through a plane of As₂, and leaves it partly filled, with As)"], "other_endings": [], "bonding": "shortest distance across 1.95 Å (Mg–O, the film's atom first); contacts within 1.17 times their covalent radii and 0.7 Å of both atoms' shortest: Mg–O 5.0 per nm² at 1.95–2.16 Å, Ge–O 1.0 per nm² at 1.97 Å, As–Y 4.0 per nm² at 2.99–3.10 Å, As–La 3.0 per nm² at 3.08–3.62 Å, Ge–La 1.0 per nm² at 3.37 Å", "structure": {"cell_A": [[5.868, 0.0, 0.0], [0.0, 16.974, 0.0], [0.0, 0.0, 53.76]], "symbols": "O O O La Y Y La O O O O O O La Y Y La O O O O O O La Y Y La O O O O O O La Y Y La O O O O O O La Y Y La O O O O O O La Y Y La O O O O O O La Y Y La O O O O O O La Y Y La O O O O O O La Y Y La O O O O O O La Y Y La O O O O O O La Y Y La O O O O O O La Y Y La O O O As Mg Ge As As Mg Ge As As Mg Ge As As Mg Ge As As Mg Ge As As Mg Ge As As Mg Ge As As Mg Ge As As Mg Ge As As Mg Ge As As Mg Ge As As Mg Ge As As Mg Ge As As Mg Ge As As Mg Ge As As Mg Ge As As Mg Ge As As Mg Ge As As Mg Ge As As Mg Ge As As Mg Ge As As Mg Ge As As Mg Ge As As Mg Ge As", "substrate_atoms": 120, "positions_from_the_learned_potential_A": [[5.12, 4.11, 6.51], [5.12, 0.13, 6.51], [2.28, 2.12, 6.97], [5.82, 6.36, 7.16], [3.1, 0.1, 7.37], [3.1, 4.14, 7.37], [0.06, 2.12, 7.46], [3.57, 6.36, 7.58], [1.27, 4.88, 8.53], [1.27, 7.86, 8.53], [4.01, 3.69, 9.24], [4.01, 0.55, 9.24], [0.77, 2.12, 9.92], [2.8, 6.37, 10.0], [0.03, 0.01, 10.32], [0.03, 4.23, 10.32], [3.02, 2.12, 10.68], [5.15, 6.37, 10.62], [1.81, 4.83, 11.52], [1.81, 7.9, 11.52], [4.74, 3.66, 12.21], [4.74, 0.59, 12.21], [2.17, 2.12, 13.02], [0.09, 6.37, 13.08], [2.93, 0.0, 13.38], [2.93, 4.24, 13.38], [5.77, 2.12, 13.69], [3.7, 6.37, 13.75], [1.13, 4.83, 14.56], [1.13, 7.9, 14.56], [4.06, 3.66, 15.24], [4.06, 0.59, 15.24], [0.76, 2.12, 16.06], [2.84, 6.37, 16.12], [0.0, 0.0, 16.42], [0.0, 4.24, 16.42], [3.03, 2.12, 16.72], [5.1, 6.37, 16.79], [1.81, 4.83, 17.6], [1.81, 7.9, 17.6], [4.74, 3.66, 18.28], [4.74, 0.59, 18.28], [2.23, 2.13, 19.15], [0.11, 6.39, 19.11], [2.95, 16.93, 19.47], [2.95, 4.27, 19.47], [5.8, 2.08, 19.72], [3.72, 6.39, 19.84], [1.17, 4.94, 20.7], [0.98, 8.03, 20.52], [4.05, 3.76, 21.39], [4.19, 0.67, 21.24], [0.76, 2.18, 22.08], [2.97, 6.44, 22.26], [0.07, 16.91, 22.43], [0.06, 4.27, 22.45], [3.01, 2.05, 22.64], [5.2, 6.4, 23.06], [1.79, 4.86, 23.79], [1.74, 7.83, 23.6], [5.12, 12.59, 6.51], [5.12, 8.62, 6.51], [2.28, 10.61, 6.97], [5.82, 14.85, 7.16], [3.1, 8.58, 7.37], [3.1, 12.63, 7.37], [0.06, 10.61, 7.46], [3.57, 14.85, 7.58], [1.27, 13.36, 8.53], [1.27, 16.34, 8.53], [4.01, 12.18, 9.24], [4.01, 9.03, 9.24], [0.77, 10.61, 9.92], [2.8, 14.85, 10.0], [0.03, 8.5, 10.32], [0.03, 12.72, 10.32], [3.02, 10.61, 10.68], [5.15, 14.85, 10.62], [1.81, 13.32, 11.52], [1.81, 16.39, 11.52], [4.74, 12.14, 12.21], [4.74, 9.07, 12.21], [2.17, 10.61, 13.02], [0.09, 14.85, 13.08], [2.93, 8.49, 13.38], [2.93, 12.73, 13.38], [5.77, 10.61, 13.69], [3.7, 14.85, 13.75], [1.13, 13.32, 14.56], [1.13, 16.39, 14.56], [4.06, 12.14, 15.24], [4.06, 9.07, 15.24], [0.76, 10.61, 16.06], [2.84, 14.85, 16.12], [0.0, 8.49, 16.42], [0.0, 12.73, 16.42], [3.03, 10.61, 16.72], [5.1, 14.85, 16.79], [1.81, 13.32, 17.6], [1.81, 16.39, 17.6], [4.74, 12.14, 18.28], [4.74, 9.07, 18.28], [2.28, 10.61, 19.07], [0.06, 14.86, 19.15], [2.95, 8.48, 19.48], [2.95, 12.75, 19.5], [0.04, 10.62, 19.61], [3.65, 14.84, 19.93], [0.98, 13.19, 20.51], [1.05, 16.49, 20.53], [3.85, 12.19, 21.51], [3.82, 8.85, 21.57], [0.7, 10.6, 21.85], [2.93, 14.74, 22.48], [5.86, 8.5, 22.44], [5.83, 12.73, 22.38], [2.77, 10.58, 22.86], [5.18, 14.84, 22.6], [1.84, 12.88, 23.6], [2.07, 16.8, 23.39], [3.08, 8.18, 47.25], [0.96, 8.87, 45.96], [3.41, 12.43, 45.51], [5.25, 7.69, 44.29], [2.15, 10.7, 44.4], [3.71, 9.26, 42.89], [0.79, 12.02, 42.84], [5.34, 10.62, 41.42], [2.13, 7.79, 41.42], [3.73, 12.03, 39.99], [0.8, 9.21, 39.97], [2.26, 10.51, 38.54], [5.2, 7.9, 38.54], [0.8, 12.04, 37.08], [3.73, 9.21, 37.11], [2.41, 7.79, 35.66], [5.06, 10.62, 35.65], [0.8, 9.2, 34.23], [3.73, 12.04, 34.21], [5.19, 7.68, 32.78], [2.27, 10.73, 32.78], [3.73, 9.21, 31.32], [0.8, 12.03, 31.35], [5.36, 10.59, 29.85], [2.22, 7.73, 29.88], [3.83, 12.15, 28.44], [0.86, 9.11, 28.45], [2.27, 10.58, 26.99], [5.38, 7.69, 26.9], [1.26, 12.53, 25.42], [4.22, 9.62, 26.21], [5.33, 10.68, 24.5], [3.08, 2.53, 47.25], [0.96, 3.22, 45.96], [3.41, 6.77, 45.51], [5.25, 2.03, 44.29], [2.15, 5.04, 44.4], [3.71, 3.6, 42.89], [0.79, 6.36, 42.84], [5.34, 4.96, 41.42], [2.13, 2.13, 41.42], [3.73, 6.37, 39.99], [0.8, 3.55, 39.97], [2.26, 4.85, 38.54], [5.2, 2.25, 38.54], [0.8, 6.38, 37.08], [3.73, 3.55, 37.11], [2.41, 2.14, 35.66], [5.06, 4.96, 35.65], [0.8, 3.55, 34.23], [3.73, 6.38, 34.21], [5.19, 2.02, 32.78], [2.27, 5.08, 32.78], [3.73, 3.55, 31.32], [0.8, 6.38, 31.35], [5.25, 4.95, 29.92], [2.03, 2.25, 29.93], [3.73, 6.26, 28.32], [0.66, 3.55, 28.41], [1.81, 5.11, 27.02], [4.84, 2.36, 26.85], [0.7, 6.44, 24.68], [2.26, 3.63, 25.22], [4.67, 4.03, 25.14], [3.08, 13.84, 47.25], [0.96, 14.53, 45.96], [3.41, 1.11, 45.51], [5.25, 13.34, 44.29], [2.15, 16.36, 44.4], [3.71, 14.92, 42.89], [0.79, 0.7, 42.84], [5.34, 16.28, 41.42], [2.13, 13.45, 41.42], [3.73, 0.72, 39.99], [0.8, 14.86, 39.97], [2.26, 16.17, 38.54], [5.2, 13.56, 38.54], [0.8, 0.72, 37.08], [3.73, 14.86, 37.11], [2.41, 13.45, 35.66], [5.06, 16.27, 35.65], [0.8, 14.86, 34.23], [3.73, 0.72, 34.21], [5.19, 13.34, 32.78], [2.27, 16.39, 32.78], [3.73, 14.87, 31.32], [0.8, 0.72, 31.35], [5.31, 16.34, 29.91], [2.14, 13.45, 29.92], [3.65, 0.84, 28.6], [0.8, 14.89, 28.53], [2.39, 16.13, 27.27], [5.37, 13.64, 26.95], [1.71, 0.49, 25.22], [3.95, 15.15, 25.65], [4.89, 0.48, 25.2]], "relaxed_positions_A": [[5.12, 4.11, 6.51], [5.12, 0.13, 6.51], [2.28, 2.12, 6.97], [5.82, 6.36, 7.16], [3.1, 0.1, 7.37], [3.1, 4.14, 7.37], [0.06, 2.12, 7.46], [3.57, 6.36, 7.58], [1.27, 4.88, 8.53], [1.27, 7.86, 8.53], [4.01, 3.69, 9.24], [4.01, 0.55, 9.24], [0.77, 2.12, 9.92], [2.8, 6.37, 10.0], [0.03, 0.01, 10.32], [0.03, 4.23, 10.32], [3.02, 2.12, 10.68], [5.15, 6.37, 10.62], [1.81, 4.83, 11.52], [1.81, 7.9, 11.52], [4.74, 3.66, 12.21], [4.74, 0.59, 12.21], [2.17, 2.12, 13.02], [0.09, 6.37, 13.08], [2.93, 0.0, 13.38], [2.93, 4.24, 13.38], [5.77, 2.12, 13.69], [3.7, 6.37, 13.75], [1.13, 4.83, 14.56], [1.13, 7.9, 14.56], [4.06, 3.66, 15.24], [4.06, 0.59, 15.24], [0.76, 2.12, 16.06], [2.84, 6.37, 16.12], [0.0, 0.0, 16.42], [0.0, 4.24, 16.42], [3.03, 2.12, 16.72], [5.1, 6.37, 16.79], [1.81, 4.83, 17.6], [1.81, 7.9, 17.6], [4.74, 3.66, 18.28], [4.74, 0.59, 18.28], [2.23, 2.13, 19.15], [0.11, 6.38, 19.13], [2.95, 16.94, 19.47], [2.96, 4.27, 19.48], [5.81, 2.09, 19.74], [3.71, 6.39, 19.83], [1.15, 4.88, 20.67], [1.01, 8.01, 20.54], [4.06, 3.78, 21.38], [4.17, 0.66, 21.26], [0.74, 2.16, 22.09], [3.0, 6.43, 22.27], [0.08, 16.91, 22.43], [0.07, 4.27, 22.47], [3.01, 2.06, 22.65], [5.22, 6.39, 23.04], [1.81, 4.85, 23.78], [1.77, 7.82, 23.6], [5.12, 12.59, 6.51], [5.12, 8.62, 6.51], [2.28, 10.61, 6.97], [5.82, 14.85, 7.16], [3.1, 8.58, 7.37], [3.1, 12.63, 7.37], [0.06, 10.61, 7.46], [3.57, 14.85, 7.58], [1.27, 13.36, 8.53], [1.27, 16.34, 8.53], [4.01, 12.18, 9.24], [4.01, 9.03, 9.24], [0.77, 10.61, 9.92], [2.8, 14.85, 10.0], [0.03, 8.5, 10.32], [0.03, 12.72, 10.32], [3.02, 10.61, 10.68], [5.15, 14.85, 10.62], [1.81, 13.32, 11.52], [1.81, 16.39, 11.52], [4.74, 12.14, 12.21], [4.74, 9.07, 12.21], [2.17, 10.61, 13.02], [0.09, 14.85, 13.08], [2.93, 8.49, 13.38], [2.93, 12.73, 13.38], [5.77, 10.61, 13.69], [3.7, 14.85, 13.75], [1.13, 13.32, 14.56], [1.13, 16.39, 14.56], [4.06, 12.14, 15.24], [4.06, 9.07, 15.24], [0.76, 10.61, 16.06], [2.84, 14.85, 16.12], [0.0, 8.49, 16.42], [0.0, 12.73, 16.42], [3.03, 10.61, 16.72], [5.1, 14.85, 16.79], [1.81, 13.32, 17.6], [1.81, 16.39, 17.6], [4.74, 12.14, 18.28], [4.74, 9.07, 18.28], [2.27, 10.6, 19.07], [0.07, 14.85, 19.16], [2.95, 8.48, 19.49], [2.95, 12.74, 19.5], [0.02, 10.61, 19.63], [3.65, 14.84, 19.89], [1.0, 13.17, 20.51], [1.06, 16.5, 20.53], [3.91, 12.14, 21.46], [3.87, 8.85, 21.54], [0.71, 10.59, 21.88], [2.94, 14.77, 22.48], [5.89, 8.5, 22.46], [5.85, 12.73, 22.38], [2.8, 10.58, 22.84], [5.2, 14.83, 22.55], [1.87, 12.89, 23.58], [2.05, 16.81, 23.41], [3.09, 8.18, 47.26], [0.97, 8.87, 45.97], [3.42, 12.43, 45.52], [5.26, 7.68, 44.3], [2.16, 10.7, 44.41], [3.72, 9.26, 42.9], [0.8, 12.02, 42.85], [5.35, 10.62, 41.43], [2.14, 7.79, 41.43], [3.74, 12.03, 40.0], [0.81, 9.21, 39.98], [2.27, 10.51, 38.55], [5.21, 7.9, 38.55], [0.81, 12.04, 37.09], [3.74, 9.2, 37.12], [2.42, 7.79, 35.67], [5.07, 10.62, 35.66], [0.81, 9.2, 34.24], [3.74, 12.03, 34.22], [5.2, 7.68, 32.79], [2.28, 10.73, 32.79], [3.74, 9.21, 31.33], [0.81, 12.03, 31.36], [5.36, 10.59, 29.87], [2.23, 7.73, 29.88], [3.87, 12.15, 28.42], [0.87, 9.14, 28.47], [2.25, 10.59, 26.98], [5.42, 7.7, 26.92], [1.33, 12.59, 25.43], [4.22, 9.62, 26.24], [5.34, 10.71, 24.57], [3.09, 2.53, 47.26], [0.97, 3.21, 45.97], [3.42, 6.77, 45.52], [5.26, 2.03, 44.3], [2.16, 5.04, 44.41], [3.72, 3.6, 42.9], [0.8, 6.36, 42.85], [5.35, 4.96, 41.43], [2.14, 2.13, 41.43], [3.74, 6.37, 40.0], [0.81, 3.55, 39.98], [2.27, 4.85, 38.55], [5.21, 2.24, 38.55], [0.81, 6.38, 37.09], [3.74, 3.55, 37.12], [2.42, 2.13, 35.67], [5.07, 4.96, 35.66], [0.81, 3.54, 34.24], [3.74, 6.38, 34.22], [5.2, 2.02, 32.79], [2.28, 5.07, 32.79], [3.74, 3.55, 31.33], [0.81, 6.38, 31.36], [5.25, 4.97, 29.94], [2.04, 2.26, 29.95], [3.75, 6.27, 28.32], [0.67, 3.58, 28.43], [1.83, 5.12, 27.04], [4.88, 2.4, 26.85], [0.74, 6.44, 24.7], [2.26, 3.61, 25.24], [4.67, 4.08, 25.17], [3.09, 13.84, 47.26], [0.97, 14.53, 45.97], [3.42, 1.11, 45.52], [5.26, 13.34, 44.3], [2.16, 16.35, 44.41], [3.72, 14.92, 42.9], [0.8, 0.7, 42.85], [5.35, 16.28, 41.43], [2.14, 13.44, 41.43], [3.74, 0.72, 40.0], [0.81, 14.86, 39.98], [2.27, 16.17, 38.55], [5.21, 13.56, 38.55], [0.81, 0.72, 37.09], [3.74, 14.86, 37.12], [2.42, 13.45, 35.67], [5.07, 16.27, 35.66], [0.81, 14.86, 34.24], [3.74, 0.72, 34.22], [5.2, 13.34, 32.79], [2.28, 16.39, 32.79], [3.74, 14.86, 31.33], [0.81, 0.72, 31.36], [5.33, 16.33, 29.91], [2.16, 13.44, 29.92], [3.69, 0.88, 28.63], [0.82, 14.89, 28.53], [2.39, 16.19, 27.31], [5.38, 13.66, 26.94], [1.66, 0.5, 25.25], [3.93, 15.18, 25.68], [4.84, 0.5, 25.19]], "largest_force_eV_per_A": 0.025}, "notes_on_the_results": {"warnings": ["MgGeAs₂'s bare levels, and so the dipole, are those of its partly filled plane, and may be far from a real surface's. So may the line-up, where the crystals hardly bond.", "The joined cell has rearranged, moving an atom of As in MgGeAs₂ by 1.6 Å, and another search could end elsewhere.", "Alone, the slab of MgGeAs₂ has rearranged, moving an atom of As by 1.7 Å. Its bare levels are that slab's, and the work is measured against it."]}, "run_times": ["structure search with the learned potential PET-MAD and D3 (216 atoms): 473 s on 16 vCPUs (AMD EPYC).", "r²SCAN+rVV10 potentials and edges of a bulk crystal in our DFT code, 2 runs (8 to 20 atoms): 6 to 8 s each on 16 vCPUs (AMD EPYC).", "HSE06 band edges of a bulk crystal in our DFT code (20 atoms): 29 s on 60 vCPUs (AMD EPYC).", "HSE06 band edges of a bulk crystal in our DFT code (8 atoms): 21 s on 16 vCPUs (AMD EPYC).", "r²SCAN+rVV10 relaxation of a slab in our DFT code, 3 runs (96 to 216 atoms): 189 to 2,834 s each on 16 vCPUs (Intel Xeon).", "r²SCAN+rVV10 single point of a slab in our DFT code, 3 runs (96 to 216 atoms): 95 to 526 s each on 16 vCPUs (Intel Xeon)."]}